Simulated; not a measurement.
{"material": "Pnma Ni₂Si(100) on R-3m Ba₂PCl(10-14)", "family": "metals on semiconductors and insulators", "design": {"substrate": "Ba2PCl", "film": "Ni2Si", "fit": 1}, "method": "One abrupt interface between two stoichiometric slabs in vacuum, at 0 K, with the film strained to the substrate. Indices are on the axes of each space group's standard setting. Each crystal was relaxed beforehand in r²SCAN+rVV10 in VASP. The learned potential PET-MAD ranked its faces and endings, and with D3 chose the arrangement, and but for magnetic metals and some other magnets set the film's thinning and inner displacements and each slab's far face, which DFT holds as they are. r²SCAN+rVV10 in our DFT code (PAW, 480 eV, dipole correction) relaxed up to 6 Å on each side of the interface, and the same atoms of each slab alone, for up to three pairs of endings. The values are those of the pair with the highest work of separation less the cost of its two cuts, which is the potential's less what the bare slabs gain in DFT. Band edges are those of the unstrained bulk crystals in HSE06, plus any spin–orbit shift from r²SCAN in VASP, lined up by the atoms' potentials in each slab's middle, and followed to the interface along any field there.", "check_against_measurements": {"summary": "The barriers were compared with published measurements on 249 pairs, whatever face was measured and with a pair's two barriers related by its measured gap, and were 0.45 eV off for electrons and 0.53 for holes (root mean square), with the largest misses on wide gaps. Their differences between two substrates under one metal beat predicting none, though for electrons only narrowly without the gaps of over 5 eV, but those between two metals on one substrate didn't: they were 0.44 eV off against 0.38, though 70% of those measured at 0.2 eV or more had the right sign. The works were compared with those of 62 pairs, mostly from liquid drops on ceramics or glass and then raised by 28% (the median by which the solid metals' calculated surface energies exceed their liquids' measured surface tensions), and were 0.76 J/m² too high on average, most of all on nitrides, SiC and diamond, and their differences were worse than predicting none (1.04 against 0.54 J/m²). The dipole is unchecked. Where two metals' barriers were calculated to differ by 0.65 eV or more, the measured difference was typically a third of that, so a ranking of metals is the calculation's, and may not hold in real contacts. The 25 electron barriers that were calculated at 0.6 eV or less, with 1.5 eV or more for holes, were 0.5 eV too low on average. About a fifth of the library was added after this comparison: most of its magnets, ordered alloys and semimetals, every crystal of over 24 atoms, and those with Pr, Nd or a noble gas. Eleven electron barriers with those metals, seven of them Cr's, were then 0.77 eV off, or 0.43 without Cr on BN, which was 2.2 eV too low. Three more were stopped unfinished.", "properties": {"electron barrier": {"bar": "missed, with an error in a change of substrate of 0.63 eV, against a bar of 0.40 and 1.31 for predicting no change", "least_change_taken_as_resolved": "0.65 eV"}, "hole barrier": {"bar": "missed, with an error in a change of substrate of 0.80 eV, against a bar of 0.40 and 1.71 for predicting no change", "least_change_taken_as_resolved": "0.8 eV"}}, "failed": {"a barrier's change between two metals on one substrate": "an error of 0.44 eV, against a bar of 0.40 and 0.38 for predicting no change", "work of separation": "an error in a change of 1.04 J/m², against a bar of 0.45 and 0.54 for predicting no change"}}, "known_limit": "Against measurements of liquid metals on crystals with a gap, this method's works of separation did worse than predicting no change. They are those of ideal, clean faces, and can be many times the measured ones, above all on diamond, SiC and nitrides. Our DFT code often warns that a k-mesh, which is shifted off Γ, lacks the crystal's symmetry. For 107 bulk crystals with that warning, the HSE06 gaps were within 0.1 eV of VASP's. Its effect on the slabs is untested.", "warnings": ["Nothing tests how far the two crystals would react in time, or whether this interface could be grown. Other faces, endings or oxygen contents can give very different values."], "caution": "Some of these results are doubtful; see the notes after them.", "substrate": {"formula": "Ba2PCl", "space_group": "R-3m", "lattice_lengths_A": [4.645, 4.645, 22.327], "face": "(10-14)", "cells_in_the_ending": 1, "outer_planes_before_relaxing": "Ba₂PCl, Ba₂PCl at 3.4 Å", "on_the_relaxed_bare_face": "each element's outermost atom lies at a depth of 0.0 Å for Ba, 0.1 Å for Cl and 0.1 Å for P", "hse06_gap_eV": 1.82, "r2scan_rvv10_gap_without_spin_orbit_coupling_eV": 1.33, "spin_orbit_coupling_included": true, "bare_ionisation_energy_eV": 3.66, "bare_electron_affinity_eV": 1.84}, "film": {"formula": "Ni2Si", "space_group": "Pnma", "lattice_lengths_A": [4.913, 3.698, 6.996], "face": "(100)", "cells_in_the_ending": 1, "outer_planes_before_relaxing": "Ni, Ni at 0.4 Å, NiSi at 1.1 Å, NiSi at 1.7 Å", "on_the_relaxed_bare_face": "each element's outermost atom lies at a depth of 0.0 Å for Ni and 0.6 Å for Si", "note": "The lattice lengths are the unstrained crystal's, and the bare levels the strained film's.", "bare_work_function_eV": 4.63}, "fit": "5 cells of Ni₂Si(100) on 3 of Ba₂PCl(10-14), with [021] along [3-2-1-1], in 127.8 Å² and 234 atoms; the film is strained by +2.6% and −3.7% in the plane and +0.9% along its normal", "values": {"electron_barrier_eV": 0.56, "hole_barrier_eV": 1.25, "work_of_separation_J_per_m2": 1.54, "shortest_distance_across_A": 2.16, "interface_dipole_eV": 2.22}, "standard_errors": {"work_of_separation_J_per_m2": 0.02, "electron_barrier_eV": 0.01, "hole_barrier_eV": 0.01, "interface_dipole_eV": 0.09, "shortest_distance_across_A": 0.02}, "definitions": {"electron_barrier_eV": "The substrate's conduction edge less the Fermi level.", "hole_barrier_eV": "The Fermi level less the substrate's valence edge.", "work_of_separation_J_per_m2": "The energy to part the interface into two relaxed slabs, with the film still strained.", "shortest_distance_across_A": "The shortest distance between an atom of the substrate and one of the film.", "interface_dipole_eV": "How far joining raises the film's levels against the substrate's, from where a common vacuum level puts them.", "standard_errors": "Rough allowances for tied endings, a field in a slab, charge in r²SCAN's bands or a semimetal's gap on the k-mesh. They aren't statistical, and leave out the method's own error."}, "search": ["the learned potential PET-MAD, with D3's dispersion, relaxed 48 placings of 3 pairs of endings, and has a work of separation of 1.66 J/m² for this one", "Ba₂PCl ends, before relaxing and in one cell of its face, in Ba₂PCl, Ba₂PCl at 3.4 Å", "Ni₂Si ends, before relaxing and in one cell of its face, in Ni, Ni at 0.4 Å, NiSi at 1.1 Å, NiSi at 1.7 Å"], "other_endings": ["in the same DFT with Ni₂Si ending in Ni, NiSi at 0.7 Å, NiSi at 1.3 Å, Ni at 2.0 Å, which ranks 0.02 J/m² behind: electron barrier 0.59 eV, hole barrier 1.22 eV, dipole +2.40 eV and work of separation 1.50 J/m², with a bare work function of 4.84 eV for Ni₂Si and Ni–P nearest across (its joined cell's furthest atom, of Cl, moved 0.77 Å)", "in the same DFT with Ni₂Si ending in NiSi, NiSi at 0.7 Å, Ni at 1.4 Å, Ni at 1.8 Å, which ranks 0.23 J/m² behind: electron barrier 0.63 eV, hole barrier 1.18 eV, dipole +2.10 eV and work of separation 1.33 J/m², with a bare work function of 4.58 eV for Ni₂Si and Ni–P nearest across (its joined cell's furthest atom, of Ni, moved 1.03 Å)", "another pair of endings ties with the first, in this ranking or in the potential's alone, so its values could have come first"], "bonding": "shortest distance across 2.16 Å (Ni–P, the film's atom first); contacts within 1.17 times their covalent radii and 0.7 Å of both atoms' shortest: Ni–P 4.7 per nm² at 2.16–2.45 Å, Ni–Cl 2.3 per nm² at 2.46–2.57 Å, Ni–Ba 6.3 per nm² at 2.66–3.56 Å, Si–Ba 3.9 per nm² at 3.26–3.57 Å", "structure": {"cell_A": [[4.645, 9.173, 0.0], [-9.289, 9.173, 0.0], [0.0, 0.0, 46.08]], "symbols": "Ba P Cl Ba Ba P Cl Ba Ba P Cl Ba Ba P Cl Ba Ba P Cl Ba Ba P Cl Ba Ba P Cl Ba Ba P Cl Ba Ba P Cl Ba Ba P Cl Ba Ba P Cl Ba Ba P Cl Ba Ba P Cl Ba Ba P Cl Ba Ba P Cl Ba Ba P Cl Ba Ba P Cl Ba Ba P Cl Ba Ba P Cl Ba Ba P Cl Ba Ba P Cl Ba Ni Si Si Ni Ni Ni Ni Si Si Ni Ni Ni Ni Si Si Ni Ni Ni Ni Si Si Ni Ni Ni Ni Si Si Ni Ni Ni Ni Si Si Ni Ni Ni Ni Si Si Ni Ni Ni Ni Si Si Ni Ni Ni Ni Si Si Ni Ni Ni Ni Si Si Ni Ni Ni Ni Si Si Ni Ni Ni Ni Si Si Ni Ni Ni Ni Si Si Ni Ni Ni Ni Si Si Ni Ni Ni Ni Si Si Ni Ni Ni Ni Si Si Ni Ni Ni Ni Si Si Ni Ni Ni Ni Si Si Ni Ni Ni Ni Si Si Ni Ni Ni Ni Si Si Ni Ni Ni Ni Si Si Ni Ni Ni Ni Si Si Ni Ni Ni Ni Si Si Ni Ni Ni Ni Si Si Ni Ni Ni Ni Si Si Ni Ni Ni", "substrate_atoms": 84, "positions_from_the_learned_potential_A": [[-2.32, 11.42, 6.54], [-4.65, 13.43, 6.66], [-4.64, 18.11, 6.64], [-2.33, 15.6, 6.72], [-4.65, 13.64, 9.76], [-2.32, 15.78, 9.84], [-2.32, 11.2, 9.81], [-4.64, 8.75, 9.96], [-2.32, 15.96, 13.02], [-4.64, 18.11, 13.12], [-4.64, 13.53, 13.12], [-2.32, 11.09, 13.23], [-4.64, 18.32, 16.28], [-2.32, 11.29, 16.39], [-2.32, 15.88, 16.39], [-0.0, 13.44, 16.49], [-2.32, 11.49, 19.55], [-4.64, 13.64, 19.65], [-4.64, 18.23, 19.65], [-2.32, 15.79, 19.75], [-4.66, 13.83, 22.77], [-2.31, 16.0, 22.9], [-2.4, 11.3, 22.88], [-4.67, 8.86, 23.06], [-2.51, 15.93, 26.06], [-4.7, 8.85, 27.09], [-4.49, 13.51, 26.02], [-2.31, 11.16, 26.13], [-6.97, 11.42, 6.54], [-0.0, 4.26, 6.66], [0.0, 8.94, 6.64], [2.32, 6.43, 6.72], [-0.0, 4.47, 9.76], [2.32, 6.61, 9.84], [-6.97, 11.2, 9.81], [-4.64, 17.92, 9.96], [2.32, 6.79, 13.02], [0.0, 8.94, 13.12], [0.0, 4.35, 13.12], [-6.97, 11.09, 13.23], [0.0, 9.14, 16.28], [-6.97, 11.29, 16.39], [2.32, 6.71, 16.39], [-4.64, 13.44, 16.49], [-6.97, 11.49, 19.55], [0.0, 4.47, 19.65], [0.0, 9.06, 19.65], [2.32, 6.62, 19.75], [0.03, 4.67, 22.83], [2.36, 6.82, 22.86], [-6.88, 11.35, 23.03], [-4.64, 18.13, 23.09], [2.33, 6.88, 26.08], [-4.66, 18.27, 26.25], [0.24, 4.58, 26.05], [-6.74, 11.35, 26.63], [2.32, 11.42, 6.54], [-0.0, 13.43, 6.66], [-4.64, 8.94, 6.64], [-2.33, 6.43, 6.72], [-0.0, 13.64, 9.76], [-2.32, 6.61, 9.84], [2.32, 11.2, 9.81], [0.0, 8.75, 9.96], [-2.32, 6.79, 13.02], [-4.64, 8.94, 13.12], [0.0, 13.53, 13.12], [2.32, 11.09, 13.23], [-4.64, 9.14, 16.28], [2.32, 11.29, 16.39], [-2.32, 6.71, 16.39], [-0.0, 4.27, 16.49], [-2.32, 2.32, 19.55], [0.0, 13.64, 19.65], [-4.64, 9.06, 19.65], [-2.32, 6.62, 19.75], [-4.66, 4.62, 22.8], [-2.38, 6.79, 22.98], [2.34, 11.37, 22.9], [-0.0, 8.88, 23.0], [-2.26, 6.8, 26.25], [0.0, 9.04, 26.0], [-0.14, 13.38, 25.98], [2.2, 11.24, 26.21], [-3.62, 15.83, 39.54], [-5.77, 15.2, 39.44], [0.73, 3.29, 39.12], [-6.4, 13.06, 38.97], [-4.19, 13.72, 38.33], [1.14, 5.37, 38.06], [-5.93, 15.17, 37.14], [-3.77, 15.8, 37.21], [-6.57, 13.04, 36.68], [0.55, 3.25, 36.64], [-4.47, 13.61, 35.83], [1.49, 5.49, 35.53], [-3.55, 15.84, 34.87], [-5.7, 15.23, 34.68], [0.8, 3.3, 34.31], [-6.34, 13.09, 34.13], [-4.0, 13.71, 33.35], [1.02, 5.32, 33.11], [-5.97, 15.08, 32.43], [-3.82, 15.71, 32.05], [-6.62, 12.98, 31.79], [0.5, 3.21, 31.7], [-4.55, 13.61, 30.87], [1.44, 5.43, 30.68], [-3.49, 15.8, 29.71], [-5.64, 15.16, 29.25], [0.72, 3.09, 29.34], [-6.45, 13.07, 29.39], [-4.17, 13.6, 28.43], [0.95, 5.15, 28.32], [-2.69, 12.17, 39.54], [-4.84, 11.53, 39.44], [-7.63, 8.79, 39.12], [-5.47, 9.4, 38.97], [-3.26, 10.05, 38.33], [-7.22, 10.87, 38.06], [-5.0, 11.5, 37.14], [-2.84, 12.13, 37.21], [-5.64, 9.37, 36.68], [-7.81, 8.75, 36.64], [-3.54, 9.94, 35.83], [-6.87, 10.99, 35.53], [-2.62, 12.17, 34.87], [-4.77, 11.56, 34.68], [-7.56, 8.81, 34.31], [-5.41, 9.42, 34.13], [-3.11, 10.1, 33.38], [-7.26, 10.86, 33.12], [-5.02, 11.5, 32.39], [-2.9, 12.09, 32.01], [-5.71, 9.39, 31.8], [-7.87, 8.73, 31.69], [-3.65, 9.91, 30.96], [-7.0, 10.95, 30.59], [-2.58, 12.12, 29.72], [-4.77, 11.58, 29.55], [-7.71, 8.84, 29.34], [-5.55, 9.49, 29.31], [-3.31, 9.95, 28.55], [0.34, 1.16, 28.01], [-1.76, 8.5, 39.54], [-3.91, 7.86, 39.44], [-2.06, 14.29, 39.12], [-4.54, 5.73, 38.97], [-2.33, 6.38, 38.33], [-6.29, 7.21, 38.06], [-4.07, 7.83, 37.14], [-1.91, 8.46, 37.21], [-4.71, 5.7, 36.68], [-2.23, 14.26, 36.64], [-2.61, 6.27, 35.83], [-5.94, 7.32, 35.53], [-1.69, 8.5, 34.87], [-3.84, 7.89, 34.68], [-1.98, 14.31, 34.31], [-4.48, 5.75, 34.13], [-2.2, 6.43, 33.45], [-6.46, 7.13, 33.1], [-4.16, 7.84, 32.44], [-1.98, 8.42, 32.2], [-4.81, 5.68, 31.88], [-2.24, 14.22, 31.41], [-2.73, 6.24, 31.13], [-5.98, 7.37, 30.74], [-1.76, 8.46, 29.91], [-3.9, 7.86, 29.46], [-2.02, 14.26, 29.02], [-4.58, 5.7, 29.55], [-2.3, 6.26, 28.86], [-5.95, 7.35, 28.38], [-0.83, 4.83, 39.54], [-2.98, 4.19, 39.44], [-1.13, 10.62, 39.12], [1.03, 11.23, 38.97], [-1.4, 2.71, 38.33], [-0.72, 12.71, 38.06], [-3.15, 4.16, 37.14], [-0.98, 4.79, 37.21], [0.86, 11.2, 36.68], [-1.3, 10.59, 36.64], [-1.68, 2.6, 35.83], [-0.36, 12.83, 35.53], [-0.76, 4.83, 34.87], [-2.91, 4.22, 34.68], [-1.06, 10.64, 34.31], [1.09, 11.25, 34.13], [-1.3, 2.75, 33.46], [-0.92, 12.64, 33.07], [-3.27, 4.14, 32.48], [-1.09, 4.76, 32.27], [0.79, 11.11, 31.87], [-1.33, 10.52, 31.5], [-1.86, 2.68, 31.12], [-0.37, 12.75, 30.7], [-0.85, 4.72, 30.01], [-2.99, 4.12, 29.35], [-1.11, 10.53, 29.11], [1.02, 11.12, 29.47], [-1.38, 2.57, 28.82], [-0.46, 12.76, 28.3], [0.1, 1.16, 39.54], [2.59, 9.69, 39.44], [-0.2, 6.95, 39.12], [1.96, 7.56, 38.97], [-5.12, 17.39, 38.33], [0.21, 9.04, 38.06], [2.43, 9.67, 37.14], [-0.05, 1.12, 37.21], [1.79, 7.54, 36.68], [-0.37, 6.92, 36.64], [3.89, 8.1, 35.83], [0.57, 9.16, 35.53], [0.17, 1.16, 34.87], [2.66, 9.72, 34.68], [-0.13, 6.97, 34.31], [2.02, 7.58, 34.13], [-4.98, 17.31, 33.38], [0.11, 9.01, 33.08], [2.45, 9.6, 32.32], [-0.06, 1.1, 32.51], [1.78, 7.45, 31.81], [-0.41, 6.88, 31.64], [3.85, 7.85, 30.87], [0.55, 9.02, 30.64], [-0.13, 1.03, 30.31], [2.58, 9.54, 29.26], [-0.2, 6.91, 29.23], [1.95, 7.4, 29.32], [-5.07, 17.29, 28.4], [0.3, 8.99, 28.19]], "relaxed_positions_A": [[-2.32, 11.42, 6.54], [-4.65, 13.43, 6.66], [-4.64, 18.11, 6.64], [-2.33, 15.6, 6.72], [-4.65, 13.64, 9.76], [-2.32, 15.78, 9.84], [-2.32, 11.2, 9.81], [-4.64, 8.75, 9.96], [-2.32, 15.96, 13.02], [-4.64, 18.11, 13.12], [-4.64, 13.53, 13.12], [-2.32, 11.09, 13.23], [-4.64, 18.32, 16.28], [-2.32, 11.29, 16.39], [-2.32, 15.88, 16.39], [0.0, 13.44, 16.49], [-2.32, 11.49, 19.55], [-4.64, 13.64, 19.65], [-4.64, 18.23, 19.65], [-2.32, 15.79, 19.75], [-4.67, 13.83, 22.76], [-2.31, 16.0, 22.89], [-2.41, 11.31, 22.85], [-4.68, 8.88, 23.08], [-2.51, 15.91, 26.04], [-4.71, 8.88, 27.12], [-4.53, 13.51, 25.96], [-2.31, 11.21, 26.11], [-6.97, 11.42, 6.54], [-0.0, 4.26, 6.66], [0.0, 8.94, 6.64], [2.32, 6.43, 6.72], [-0.0, 4.47, 9.76], [2.32, 6.61, 9.84], [-6.97, 11.2, 9.81], [-4.64, 17.92, 9.96], [2.32, 6.79, 13.02], [0.0, 8.94, 13.12], [0.0, 4.35, 13.12], [-6.97, 11.09, 13.23], [0.0, 9.14, 16.28], [-6.97, 11.29, 16.39], [2.32, 6.71, 16.39], [-4.64, 13.44, 16.49], [-6.97, 11.49, 19.55], [0.0, 4.47, 19.65], [0.0, 9.06, 19.65], [2.32, 6.62, 19.75], [0.03, 4.67, 22.83], [2.36, 6.83, 22.84], [-6.89, 11.36, 23.02], [-4.64, 18.15, 23.05], [2.32, 6.91, 26.06], [-4.64, 18.23, 26.2], [0.26, 4.55, 26.01], [-6.77, 11.37, 26.63], [2.32, 11.42, 6.54], [-0.0, 13.43, 6.66], [-4.64, 8.94, 6.64], [-2.33, 6.43, 6.72], [-0.0, 13.64, 9.76], [-2.32, 6.61, 9.84], [2.32, 11.2, 9.81], [0.0, 8.75, 9.96], [-2.32, 6.79, 13.02], [-4.64, 8.94, 13.12], [0.0, 13.53, 13.12], [2.32, 11.09, 13.23], [-4.64, 9.14, 16.28], [2.32, 11.29, 16.39], [-2.32, 6.71, 16.39], [0.0, 4.27, 16.49], [-2.32, 2.32, 19.55], [0.0, 13.64, 19.65], [-4.64, 9.06, 19.65], [-2.32, 6.62, 19.75], [-4.65, 4.61, 22.8], [-2.38, 6.8, 22.99], [2.35, 11.39, 22.87], [-0.0, 8.92, 22.98], [-2.23, 6.8, 26.27], [0.01, 9.08, 25.99], [-0.11, 13.42, 25.98], [2.24, 11.29, 26.2], [-3.59, 15.85, 39.63], [-5.74, 15.21, 39.53], [0.76, 3.3, 39.21], [-6.37, 13.08, 39.06], [-4.16, 13.73, 38.42], [1.17, 5.38, 38.15], [-5.9, 15.18, 37.23], [-3.74, 15.81, 37.3], [-6.54, 13.05, 36.77], [0.58, 3.26, 36.72], [-4.44, 13.62, 35.91], [1.52, 5.5, 35.62], [-3.52, 15.85, 34.96], [-5.67, 15.24, 34.77], [0.83, 3.31, 34.4], [-6.31, 13.1, 34.22], [-3.92, 13.74, 33.39], [0.96, 5.31, 33.14], [-5.97, 15.1, 32.53], [-3.85, 15.72, 32.01], [-6.62, 12.99, 31.89], [0.52, 3.21, 31.67], [-4.58, 13.6, 30.93], [1.52, 5.46, 30.72], [-3.5, 15.82, 29.73], [-5.69, 15.15, 29.26], [0.73, 3.07, 29.32], [-6.44, 13.02, 29.45], [-4.17, 13.63, 28.46], [1.08, 5.18, 28.37], [-2.66, 12.18, 39.63], [-4.81, 11.54, 39.53], [-7.6, 8.8, 39.21], [-5.44, 9.41, 39.06], [-3.23, 10.06, 38.42], [-7.19, 10.89, 38.15], [-4.97, 11.52, 37.23], [-2.81, 12.14, 37.3], [-5.62, 9.38, 36.77], [-7.78, 8.76, 36.72], [-3.51, 9.95, 35.91], [-6.84, 11.0, 35.62], [-2.59, 12.18, 34.96], [-4.74, 11.57, 34.77], [-7.53, 8.82, 34.4], [-5.38, 9.43, 34.22], [-3.03, 10.12, 33.41], [-7.32, 10.85, 33.16], [-5.02, 11.5, 32.49], [-2.92, 12.08, 31.98], [-5.73, 9.37, 31.93], [-7.87, 8.75, 31.66], [-3.71, 9.86, 31.0], [-6.92, 10.94, 30.64], [-2.56, 12.13, 29.72], [-4.75, 11.58, 29.55], [-7.73, 8.86, 29.31], [-5.57, 9.51, 29.24], [-3.29, 9.97, 28.57], [0.2, 1.15, 27.94], [-1.73, 8.51, 39.63], [-3.88, 7.87, 39.53], [-2.03, 14.31, 39.21], [-4.51, 5.74, 39.06], [-2.3, 6.39, 38.42], [-6.26, 7.22, 38.15], [-4.05, 7.85, 37.23], [-1.88, 8.47, 37.3], [-4.69, 5.71, 36.77], [-2.2, 14.27, 36.72], [-2.58, 6.28, 35.91], [-5.91, 7.33, 35.62], [-1.66, 8.51, 34.96], [-3.81, 7.9, 34.77], [-1.96, 14.32, 34.4], [-4.45, 5.76, 34.22], [-2.12, 6.45, 33.49], [-6.52, 7.11, 33.13], [-4.16, 7.83, 32.56], [-2.02, 8.41, 32.12], [-4.83, 5.68, 31.95], [-2.24, 14.23, 31.39], [-2.77, 6.24, 31.17], [-5.92, 7.42, 30.78], [-1.73, 8.47, 29.86], [-3.9, 7.87, 29.42], [-2.04, 14.27, 29.03], [-4.6, 5.72, 29.59], [-2.31, 6.27, 28.87], [-5.99, 7.34, 28.39], [-0.8, 4.84, 39.63], [-2.95, 4.2, 39.53], [-1.1, 10.64, 39.21], [1.06, 11.24, 39.06], [-1.37, 2.72, 38.42], [-0.69, 12.72, 38.15], [-3.12, 4.18, 37.23], [-0.95, 4.8, 37.3], [0.89, 11.22, 36.77], [-1.27, 10.6, 36.72], [-1.65, 2.61, 35.91], [-0.34, 12.84, 35.62], [-0.73, 4.84, 34.96], [-2.88, 4.23, 34.77], [-1.03, 10.65, 34.4], [1.12, 11.26, 34.22], [-1.22, 2.8, 33.51], [-0.98, 12.62, 33.1], [-3.27, 4.14, 32.58], [-1.12, 4.75, 32.21], [0.76, 11.11, 31.94], [-1.33, 10.52, 31.42], [-1.89, 2.67, 31.17], [-0.33, 12.77, 30.73], [-0.79, 4.74, 29.98], [-2.99, 4.14, 29.41], [-1.1, 10.55, 29.06], [1.01, 11.12, 29.53], [-1.4, 2.61, 28.86], [-0.46, 12.76, 28.33], [0.13, 1.17, 39.63], [2.62, 9.7, 39.53], [-0.17, 6.97, 39.21], [1.99, 7.57, 39.06], [-5.09, 17.4, 38.42], [0.24, 9.05, 38.15], [2.46, 9.68, 37.23], [-0.02, 1.13, 37.3], [1.82, 7.55, 36.77], [-0.35, 6.93, 36.72], [3.92, 8.11, 35.91], [0.59, 9.17, 35.62], [0.2, 1.17, 34.96], [2.69, 9.73, 34.77], [-0.1, 6.98, 34.4], [2.05, 7.59, 34.22], [-4.91, 17.33, 33.43], [0.02, 8.99, 33.1], [2.39, 9.6, 32.49], [-0.12, 1.09, 32.46], [1.75, 7.46, 31.89], [-0.41, 6.87, 31.58], [3.79, 7.91, 30.92], [0.59, 9.03, 30.67], [-0.09, 1.06, 30.27], [2.6, 9.57, 29.23], [-0.19, 6.91, 29.2], [1.95, 7.44, 29.36], [-5.07, 17.26, 28.4], [0.32, 9.01, 28.19]], "largest_force_eV_per_A": 0.04}, "notes_on_the_results": {"warnings": ["The joined cell has rearranged, moving an atom of Ni in Ni₂Si by 1.9 Å, and another search could end elsewhere."]}, "run_times": ["structure search with the learned potential PET-MAD and D3 (234 atoms): 493 s on 16 vCPUs (Intel Xeon).", "r²SCAN+rVV10 potentials and edges of a bulk crystal in our DFT code (4 atoms): 6 s on 16 vCPUs (AMD EPYC).", "HSE06 band edges of a bulk crystal in our DFT code (4 atoms): 13 s on 16 vCPUs (Intel Xeon).", "r²SCAN+rVV10 relaxation of a slab in our DFT code, 7 runs (84 to 234 atoms): 76 to 2,641 s each on 16 vCPUs (AMD EPYC, Intel Xeon).", "r²SCAN+rVV10 single point of a slab in our DFT code, 3 runs (234 atoms): 590 to 1,079 s each on 60 vCPUs (AMD EPYC, Intel Xeon).", "r²SCAN+rVV10 single point of a slab in our DFT code, 4 runs (84 to 150 atoms): 224 to 456 s each on 16 vCPUs (AMD EPYC, Intel Xeon)."]}